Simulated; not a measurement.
{"material": "P6/mmm YSi₂(11-20) on Pbcn MgTe₂O₅(010)", "family": "metals on semiconductors and insulators", "design": {"substrate": "MgTe2O5", "film": "YSi2 P6/mmm", "fit": 1}, "method": "One abrupt interface between two stoichiometric slabs in vacuum, at 0 K, with the film strained to the substrate. Indices are on the axes of each space group's standard setting. Each crystal was relaxed beforehand in r²SCAN+rVV10 in VASP. The learned potential PET-MAD ranked its faces and endings, and with D3 chose the arrangement, and but for magnetic metals and some other magnets set the film's thinning and inner displacements and each slab's far face, which DFT holds as they are. r²SCAN+rVV10 in our DFT code (PAW, 480 eV, dipole correction) relaxed up to 6 Å on each side of the interface, and the same atoms of each slab alone, for up to three pairs of endings. The values are those of the pair with the highest work of separation less the cost of its two cuts, which is the potential's less what the bare slabs gain in DFT. Band edges are those of the unstrained bulk crystals in HSE06, plus any spin–orbit shift from r²SCAN in VASP, lined up by the atoms' potentials in each slab's middle, and followed to the interface along any field there.", "check_against_measurements": {"summary": "The barriers were compared with published measurements on 249 pairs, whatever face was measured and with a pair's two barriers related by its measured gap, and were 0.45 eV off for electrons and 0.53 for holes (root mean square), with the largest misses on wide gaps. Their differences between two substrates under one metal beat predicting none, though for electrons only narrowly without the gaps of over 5 eV, but those between two metals on one substrate didn't: they were 0.44 eV off against 0.38, though 70% of those measured at 0.2 eV or more had the right sign. The works were compared with those of 62 pairs, mostly from liquid drops on ceramics or glass and then raised by 28% (the median by which the solid metals' calculated surface energies exceed their liquids' measured surface tensions), and were 0.76 J/m² too high on average, most of all on nitrides, SiC and diamond, and their differences were worse than predicting none (1.04 against 0.54 J/m²). The dipole is unchecked. Where two metals' barriers were calculated to differ by 0.65 eV or more, the measured difference was typically a third of that, so a ranking of metals is the calculation's, and may not hold in real contacts. The 25 electron barriers that were calculated at 0.6 eV or less, with 1.5 eV or more for holes, were 0.5 eV too low on average. About a fifth of the library was added after this comparison: most of its magnets, ordered alloys and semimetals, every crystal of over 24 atoms, and those with Pr, Nd or a noble gas. Eleven electron barriers with those metals, seven of them Cr's, were then 0.77 eV off, or 0.43 without Cr on BN, which was 2.2 eV too low. Three more were stopped unfinished.", "properties": {"electron barrier": {"bar": "missed, with an error in a change of substrate of 0.63 eV, against a bar of 0.40 and 1.31 for predicting no change", "least_change_taken_as_resolved": "0.65 eV"}, "hole barrier": {"bar": "missed, with an error in a change of substrate of 0.80 eV, against a bar of 0.40 and 1.71 for predicting no change", "least_change_taken_as_resolved": "0.8 eV"}}, "failed": {"a barrier's change between two metals on one substrate": "an error of 0.44 eV, against a bar of 0.40 and 0.38 for predicting no change", "work of separation": "an error in a change of 1.04 J/m², against a bar of 0.45 and 0.54 for predicting no change"}}, "known_limit": "Against measurements of liquid metals on crystals with a gap, this method's works of separation did worse than predicting no change. They are those of ideal, clean faces, and can be many times the measured ones, above all on diamond, SiC and nitrides.", "warnings": ["Only those faces of MgTe₂O₅ that have small cells were tried, so it may have one of lower energy.", "Nothing tests how far the two crystals would react in time, or whether this interface could be grown. Other faces, endings or oxygen contents can give very different values."], "substrate": {"formula": "MgTe2O5", "space_group": "Pbcn", "lattice_lengths_A": [7.217, 10.587, 5.939], "face": "(010)", "cells_in_the_ending": 1, "outer_planes_before_relaxing": "MgO₃, Te₂ at 1.0 Å, O₂ at 1.6 Å, O₂ at 2.5 Å", "on_the_relaxed_bare_face": "each element's outermost atom lies at a depth of 0.0 Å for O, 0.4 Å for Mg and 1.0 Å for Te", "hse06_gap_eV": 3.27, "r2scan_rvv10_gap_without_spin_orbit_coupling_eV": 2.68, "spin_orbit_coupling_included": true, "bare_ionisation_energy_eV": 6.4, "bare_electron_affinity_eV": 3.13}, "film": {"formula": "YSi2", "space_group": "P6/mmm", "lattice_lengths_A": [4.067, 4.067, 3.975], "face": "(11-20)", "cells_in_the_ending": 1, "outer_planes_before_relaxing": "YSi₂, YSi₂ at 2.0 Å", "on_the_relaxed_bare_face": "each element's outermost atom lies at a depth of 0.0 Å for Si and 0.2 Å for Y", "note": "The lattice lengths are the unstrained crystal's, and the bare levels the strained film's.", "bare_work_function_eV": 3.86}, "fit": "3 cells of YSi₂(11-20) on 2 of MgTe₂O₅(010), with [1-100] along [100], in 85.7 Å² and 182 atoms; the film is strained by +2.5% and −0.4% in the plane and −1.5% along its normal", "values": {"electron_barrier_eV": 0.87, "hole_barrier_eV": 2.4, "work_of_separation_J_per_m2": 0.73, "shortest_distance_across_A": 2.28, "interface_dipole_eV": -0.15}, "standard_errors": {}, "definitions": {"electron_barrier_eV": "The substrate's conduction edge less the Fermi level.", "hole_barrier_eV": "The Fermi level less the substrate's valence edge.", "work_of_separation_J_per_m2": "The energy to part the interface into two relaxed slabs, with the film still strained.", "shortest_distance_across_A": "The shortest distance between an atom of the substrate and one of the film.", "interface_dipole_eV": "How far joining raises the film's levels against the substrate's, from where a common vacuum level puts them."}, "search": ["the learned potential PET-MAD, with D3's dispersion, relaxed 32 placings, and has a work of separation of 0.87 J/m² for this one", "MgTe₂O₅ ends, before relaxing and in one cell of its face, in MgO₃, Te₂ at 1.0 Å, O₂ at 1.6 Å, O₂ at 2.5 Å", "YSi₂ ends, before relaxing and in one cell of its face, in YSi₂, YSi₂ at 2.0 Å"], "other_endings": [], "bonding": "shortest distance across 2.28 Å (Y–O, the film's atom first); contacts within 1.17 times their covalent radii and 0.7 Å of both atoms' shortest: Y–O 4.7 per nm² at 2.28–2.42 Å, Si–Mg 2.3 per nm² at 2.62–2.90 Å", "structure": {"cell_A": [[0.0, 7.217, 0.0], [-11.879, 0.0, 0.0], [0.0, 0.0, 46.08]], "symbols": "Mg O O O Te Te O O O O Te Te O O O Mg Mg O O O Te Te O O O O Te Te O O O Mg Mg O O O Te Te O O O O Te Te O O O Mg Mg O O O Te Te O O O O Te Te O O O Mg Mg O O O Te Te O O O O Te Te O O O Mg Mg O O O Te Te O O O O Te Te O O O Mg Mg O O O Te Te O O O O Te Te O O O Mg Mg O O O Te Te O O O O Te Te O O O Mg Y Si Si Y Si Si Y Si Si Y Si Si Y Si Si Y Si Si Y Si Si Y Si Si Y Si Si Y Si Si Y Si Si Y Si Si Y Si Si Y Si Si Y Si Si Y Si Si Y Si Si Y Si Si", "substrate_atoms": 128, "positions_from_the_learned_potential_A": [[-1.49, 0.01, 7.17], [-4.46, 3.61, 6.86], [-3.05, 6.09, 6.82], [-5.87, 1.14, 6.81], [-3.01, 4.53, 7.82], [-5.9, 2.69, 7.83], [-0.94, 5.82, 8.43], [-2.03, 1.41, 8.44], [-4.03, 4.99, 9.36], [-4.89, 2.22, 9.36], [-11.85, 6.26, 9.98], [-2.99, 0.96, 9.98], [-0.27, 4.67, 10.91], [-2.7, 2.55, 10.92], [-1.48, 0.01, 10.91], [-4.46, 3.61, 10.97], [-1.48, 3.61, 12.2], [-4.45, 0.0, 12.26], [-5.64, 2.53, 12.3], [-3.26, 4.68, 12.3], [-5.9, 0.96, 13.25], [-3.0, 6.26, 13.25], [-1.88, 2.23, 13.77], [-1.09, 4.99, 13.77], [-4.85, 1.38, 14.73], [-4.06, 5.84, 14.73], [-2.94, 2.65, 15.26], [-0.03, 4.57, 15.26], [-2.67, 1.07, 16.2], [-0.3, 6.14, 16.2], [-1.48, 3.61, 16.25], [-4.45, 0.0, 16.3], [-1.48, 0.0, 17.5], [-4.45, 3.61, 17.55], [-3.26, 6.14, 17.6], [-5.64, 1.07, 17.6], [-3.0, 4.57, 18.54], [-5.9, 2.65, 18.54], [-1.09, 5.84, 19.07], [-1.88, 1.38, 19.07], [-4.06, 4.99, 20.03], [-4.85, 2.23, 20.03], [-0.03, 6.26, 20.55], [-2.94, 0.96, 20.55], [-0.3, 4.68, 21.5], [-2.67, 2.53, 21.5], [-1.48, 0.0, 21.54], [-4.45, 3.61, 21.6], [-1.5, 3.59, 22.7], [-4.23, 0.1, 22.95], [-5.69, 2.48, 22.78], [-3.3, 4.62, 23.01], [-5.84, 0.95, 23.81], [-2.88, 6.23, 23.9], [-2.04, 1.71, 24.71], [-1.19, 4.52, 24.54], [-4.97, 1.64, 25.33], [-3.9, 6.03, 25.47], [-2.83, 2.85, 25.94], [-11.76, 4.53, 25.92], [-3.39, 1.69, 27.37], [-0.3, 6.23, 26.52], [-1.07, 3.19, 26.94], [-4.66, 0.23, 26.7], [-7.43, 0.01, 7.17], [-10.4, 3.61, 6.86], [-8.99, 6.09, 6.82], [-11.81, 1.14, 6.81], [-8.95, 4.53, 7.82], [-11.84, 2.69, 7.83], [-6.88, 5.82, 8.43], [-7.97, 1.41, 8.44], [-9.97, 4.99, 9.36], [-10.83, 2.22, 9.36], [-5.91, 6.26, 9.98], [-8.93, 0.96, 9.98], [-6.21, 4.67, 10.91], [-8.64, 2.55, 10.92], [-7.42, 0.01, 10.91], [-10.39, 3.61, 10.97], [-7.42, 3.61, 12.2], [-10.39, 0.0, 12.26], [-11.58, 2.53, 12.3], [-9.2, 4.68, 12.3], [-11.84, 0.96, 13.25], [-8.94, 6.26, 13.25], [-7.82, 2.23, 13.77], [-7.03, 4.99, 13.77], [-10.79, 1.38, 14.73], [-10.0, 5.84, 14.73], [-8.87, 2.65, 15.26], [-5.97, 4.57, 15.26], [-8.61, 1.07, 16.2], [-6.23, 6.14, 16.2], [-7.42, 3.61, 16.25], [-10.39, 0.0, 16.3], [-7.42, 0.0, 17.5], [-10.39, 3.61, 17.55], [-9.2, 6.14, 17.6], [-11.58, 1.07, 17.6], [-8.94, 4.57, 18.54], [-11.84, 2.65, 18.54], [-7.03, 5.84, 19.07], [-7.82, 1.38, 19.07], [-10.0, 4.99, 20.03], [-10.79, 2.23, 20.03], [-5.97, 6.26, 20.55], [-8.87, 0.96, 20.55], [-6.23, 4.68, 21.5], [-8.61, 2.53, 21.5], [-7.42, 0.0, 21.54], [-10.39, 3.61, 21.6], [-7.4, 3.54, 22.74], [-10.27, 7.22, 22.94], [-11.66, 2.49, 22.87], [-9.21, 4.6, 23.01], [-11.81, 0.89, 23.8], [-8.75, 6.22, 23.84], [-7.9, 1.96, 24.38], [-7.0, 4.72, 24.44], [-10.82, 1.48, 25.31], [-9.66, 5.94, 25.46], [-8.93, 2.81, 25.68], [-5.97, 4.6, 26.04], [-9.0, 1.55, 27.12], [-6.34, 6.35, 26.59], [-7.45, 3.53, 26.87], [-10.39, 0.11, 26.69], [-8.17, 5.91, 39.01], [-10.14, 3.55, 39.27], [-10.14, 1.04, 39.26], [-8.17, 2.29, 37.23], [-10.15, 7.13, 37.2], [-10.14, 4.67, 37.2], [-8.17, 5.9, 35.2], [-10.14, 3.47, 35.2], [-10.14, 1.11, 35.2], [-8.18, 2.3, 33.19], [-10.14, 7.11, 33.17], [-10.08, 4.69, 33.2], [-8.15, 5.94, 31.15], [-10.12, 3.5, 31.12], [-10.12, 1.1, 31.07], [-8.05, 2.5, 29.01], [-10.94, 7.06, 29.25], [-10.19, 4.76, 29.12], [-0.25, 5.91, 39.01], [-2.22, 3.55, 39.27], [-2.23, 1.04, 39.26], [-0.25, 2.29, 37.23], [-2.23, 7.13, 37.2], [-2.23, 4.67, 37.2], [-0.25, 5.9, 35.2], [-2.22, 3.47, 35.2], [-2.22, 1.11, 35.2], [-0.22, 2.3, 33.19], [-2.2, 7.11, 33.24], [-2.27, 4.73, 33.28], [-0.26, 5.72, 31.45], [-2.26, 3.54, 31.27], [-2.16, 1.1, 31.19], [-0.41, 2.61, 29.15], [-1.63, 7.07, 29.23], [-2.42, 4.82, 29.31], [-4.21, 5.91, 39.01], [-6.18, 3.55, 39.27], [-6.19, 1.04, 39.26], [-4.21, 2.29, 37.23], [-6.19, 7.13, 37.2], [-6.18, 4.67, 37.2], [-4.21, 5.9, 35.2], [-6.18, 3.47, 35.2], [-6.18, 1.11, 35.2], [-4.2, 2.29, 33.23], [-6.21, 7.11, 33.22], [-6.19, 4.74, 33.25], [-4.21, 6.02, 31.32], [-6.19, 3.58, 31.23], [-6.21, 1.18, 31.25], [-4.16, 2.35, 29.39], [-6.16, 0.05, 29.2], [-6.01, 4.78, 29.26]], "relaxed_positions_A": [[-1.49, 0.01, 7.17], [-4.46, 3.61, 6.86], [-3.05, 6.09, 6.82], [-5.87, 1.14, 6.81], [-3.01, 4.53, 7.82], [-5.9, 2.69, 7.83], [-0.94, 5.82, 8.43], [-2.03, 1.41, 8.44], [-4.03, 4.99, 9.36], [-4.89, 2.22, 9.36], [-11.85, 6.26, 9.98], [-2.99, 0.96, 9.98], [-0.27, 4.67, 10.91], [-2.7, 2.55, 10.92], [-1.48, 0.01, 10.91], [-4.46, 3.61, 10.97], [-1.48, 3.61, 12.2], [-4.45, 0.0, 12.26], [-5.64, 2.53, 12.3], [-3.26, 4.68, 12.3], [-5.9, 0.96, 13.25], [-3.0, 6.26, 13.25], [-1.88, 2.23, 13.77], [-1.09, 4.99, 13.77], [-4.85, 1.38, 14.73], [-4.06, 5.84, 14.73], [-2.94, 2.65, 15.26], [-0.03, 4.57, 15.26], [-2.67, 1.07, 16.2], [-0.3, 6.14, 16.2], [-1.48, 3.61, 16.25], [-4.45, 0.0, 16.3], [-1.48, 0.0, 17.5], [-4.45, 3.61, 17.55], [-3.26, 6.14, 17.6], [-5.64, 1.07, 17.6], [-3.0, 4.57, 18.54], [-5.9, 2.65, 18.54], [-1.09, 5.84, 19.07], [-1.88, 1.38, 19.07], [-4.06, 4.99, 20.03], [-4.85, 2.23, 20.03], [-0.03, 6.26, 20.55], [-2.94, 0.96, 20.55], [-0.3, 4.68, 21.5], [-2.67, 2.53, 21.5], [-1.48, 0.0, 21.54], [-4.45, 3.61, 21.6], [-1.5, 3.53, 22.81], [-4.24, 0.07, 22.93], [-5.67, 2.48, 22.77], [-3.29, 4.63, 23.03], [-5.8, 0.96, 23.82], [-2.85, 6.24, 23.9], [-2.05, 1.92, 24.54], [-1.13, 4.63, 24.52], [-4.9, 1.68, 25.3], [-3.8, 6.08, 25.49], [-2.84, 2.93, 25.87], [-11.74, 4.57, 25.94], [-3.33, 1.75, 27.28], [-0.25, 6.27, 26.52], [-1.08, 3.23, 26.87], [-4.61, 0.27, 26.69], [-7.43, 0.01, 7.17], [-10.4, 3.61, 6.86], [-8.99, 6.09, 6.82], [-11.81, 1.14, 6.81], [-8.95, 4.53, 7.82], [-11.84, 2.69, 7.83], [-6.88, 5.82, 8.43], [-7.97, 1.41, 8.44], [-9.97, 4.99, 9.36], [-10.83, 2.22, 9.36], [-5.91, 6.26, 9.98], [-8.93, 0.96, 9.98], [-6.21, 4.67, 10.91], [-8.64, 2.55, 10.92], [-7.42, 0.01, 10.91], [-10.39, 3.61, 10.97], [-7.42, 3.61, 12.2], [-10.39, 0.0, 12.26], [-11.58, 2.53, 12.3], [-9.2, 4.68, 12.3], [-11.84, 0.96, 13.25], [-8.94, 6.26, 13.25], [-7.82, 2.23, 13.77], [-7.03, 4.99, 13.77], [-10.79, 1.38, 14.73], [-10.0, 5.84, 14.73], [-8.87, 2.65, 15.26], [-5.97, 4.57, 15.26], [-8.61, 1.07, 16.2], [-6.23, 6.14, 16.2], [-7.42, 3.61, 16.25], [-10.39, 0.0, 16.3], [-7.42, 0.0, 17.5], [-10.39, 3.61, 17.55], [-9.2, 6.14, 17.6], [-11.58, 1.07, 17.6], [-8.94, 4.57, 18.54], [-11.84, 2.65, 18.54], [-7.03, 5.84, 19.07], [-7.82, 1.38, 19.07], [-10.0, 4.99, 20.03], [-10.79, 2.23, 20.03], [-5.97, 6.26, 20.55], [-8.87, 0.96, 20.55], [-6.23, 4.68, 21.5], [-8.61, 2.53, 21.5], [-7.42, 0.0, 21.54], [-10.39, 3.61, 21.6], [-7.41, 3.51, 22.78], [-10.24, 7.22, 22.88], [-11.62, 2.48, 22.84], [-9.19, 4.61, 22.95], [-11.72, 0.87, 23.77], [-8.66, 6.14, 23.87], [-7.84, 1.98, 24.35], [-7.17, 4.71, 24.52], [-10.74, 1.46, 25.26], [-9.67, 5.92, 25.43], [-8.9, 2.8, 25.65], [-6.03, 4.69, 26.17], [-8.93, 1.52, 27.06], [-6.36, 6.51, 26.35], [-7.5, 3.55, 26.89], [-10.34, 0.1, 26.67], [-8.17, 5.99, 38.94], [-10.14, 3.63, 39.19], [-10.15, 1.12, 39.19], [-8.17, 2.37, 37.16], [-10.15, 7.21, 37.12], [-10.15, 4.75, 37.13], [-8.17, 5.98, 35.13], [-10.14, 3.55, 35.13], [-10.14, 1.19, 35.13], [-8.17, 2.37, 33.11], [-10.13, 7.15, 33.13], [-10.09, 4.75, 33.13], [-8.16, 6.0, 31.07], [-10.15, 3.53, 31.07], [-10.11, 1.14, 31.04], [-8.09, 2.47, 28.98], [-10.89, 7.11, 29.22], [-10.2, 4.8, 29.07], [-0.25, 5.99, 38.94], [-2.23, 3.63, 39.19], [-2.23, 1.12, 39.19], [-0.25, 2.37, 37.16], [-2.23, 7.21, 37.12], [-2.23, 4.75, 37.13], [-0.25, 5.98, 35.13], [-2.23, 3.55, 35.13], [-2.22, 1.19, 35.13], [-0.23, 2.33, 33.17], [-2.22, 7.18, 33.18], [-2.27, 4.8, 33.21], [-0.26, 5.8, 31.37], [-2.25, 3.57, 31.21], [-2.2, 1.14, 31.12], [-0.4, 2.58, 29.1], [-1.71, 7.1, 29.17], [-2.37, 4.85, 29.23], [-4.21, 5.99, 38.94], [-6.19, 3.63, 39.19], [-6.19, 1.12, 39.19], [-4.21, 2.37, 37.16], [-6.19, 7.21, 37.12], [-6.19, 4.75, 37.13], [-4.21, 5.98, 35.13], [-6.19, 3.55, 35.13], [-6.18, 1.19, 35.13], [-4.2, 2.38, 33.17], [-6.21, 7.17, 33.15], [-6.2, 4.78, 33.13], [-4.2, 6.04, 31.24], [-6.2, 3.63, 31.08], [-6.16, 1.24, 31.17], [-4.13, 2.41, 29.31], [-6.17, 0.12, 29.14], [-6.01, 4.88, 29.14]], "largest_force_eV_per_A": 0.055}, "run_times": ["structure search with the learned potential PET-MAD and D3 (182 atoms): 361 s on 16 vCPUs (Intel Xeon).", "r²SCAN+rVV10 potentials and edges of a bulk crystal in our DFT code (32 atoms): 8 s on 16 vCPUs (AMD EPYC).", "HSE06 band edges of a bulk crystal in our DFT code (32 atoms): 12 s on 60 vCPUs (AMD EPYC).", "r²SCAN+rVV10 relaxation of a slab in our DFT code, 3 runs (54 to 182 atoms): 48 to 630 s each on 16 vCPUs (Intel Xeon).", "r²SCAN+rVV10 single point of a slab in our DFT code (182 atoms): 277 s on 60 vCPUs (Intel Xeon).", "r²SCAN+rVV10 single point of a slab in our DFT code, 2 runs (54 to 128 atoms): 103 to 443 s each on 16 vCPUs (Intel Xeon)."]}